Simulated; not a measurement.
{"formula": "W2GaSi3", "space_group": "P4mm", "property": "orbital make-up of the electronic states", "method": {"name": "r²SCAN, with Löwdin's projections of the states", "program": "our DFT code", "known_error": "In our tests on 61 crystals, our DFT code and VASP agreed within 0.05 eV on a centre and 1 point on a share nine times in ten, but another choice of orbitals often changes a share by 10 to 60% of itself, and typically moves a centre by 0.1 eV, or by 0.3 for an early metal's d and 0.7 for a metal's p."}, "notes": ["Our DFT code projects the states on free atoms' orbitals, made orthogonal by Löwdin's method, and our own script averages over energy, so counts and shares are approximate.", "A shell's centre is the mean energy of the middle 80% of its filled states, over all its element's atoms, and its marks are the means around their 10% and 90% points. Its count includes its share of the bonds, so a formally empty shell has one too.", "Energies are from the Fermi level, and states are counted down to −17 eV. A shell may have gaps between its marks, so its centre is a mean and needn't be a level. Weight in a distant band can pull a mark far out, and the centre too.", "Densities of states are of both spins, and are converged to about 5%, except beside narrow peaks and in dips. Those at the Fermi level are averaged over about 0.1 eV, so beside a steep edge they take in its tail.", "The rest of the states lies in shells that aren't named, such as most elements' outer s, or in no orbital, as between the atoms. Most metals' empty p shells aren't projected on, so their neighbours' counts and shares take in part of that weight.", "These states are calculated without spin–orbit coupling, which would split W 5d."], "structure": {"cell": {"a": 3.217, "c": 8.035}, "sites": [["W", "1a", 0, 0, 0], ["W", "1b", 0.5, 0.5, 0.4825], ["Ga", "1a", 0, 0, 0.6633], ["Si", "1a", 0, 0, 0.3289], ["Si", "1b", 0.5, 0.5, 0.161], ["Si", "1b", 0.5, 0.5, 0.833]], "relaxed_in": "r²SCAN", "starting_structure": "a guess, made by putting other elements into another crystal's structure, and relaxing or resizing it with learned potentials"}, "values": {"filled_shells": {"W 5d": {"electrons_per_atom": 5.3, "centre_eV": -2.67, "lower_mark_eV": -7.0, "upper_mark_eV": -0.7}, "Ga 4s": {"electrons_per_atom": 1.0, "centre_eV": -6.66, "lower_mark_eV": -11.1, "upper_mark_eV": -1.9}, "Ga 4p": {"electrons_per_atom": 2.2, "centre_eV": -4.3, "lower_mark_eV": -10.2, "upper_mark_eV": -1.0}, "Si 3p": {"electrons_per_atom": 2.7, "centre_eV": -4.36, "lower_mark_eV": -9.5, "upper_mark_eV": -1.4}}, "states_at_the_fermi_level_per_eV_per_atom": 0.3, "mean_states_per_eV_per_atom_in_ranges_from_the_fermi_level": {"−1.5 to 0 eV": 0.5, "−0.3 to 0 eV": 0.33, "0 to 0.3 eV": 0.28, "0 to 1.5 eV": 0.16}, "shares_at_the_fermi_level_percent": {"W 5d": 81, "Si 3p": 10, "Ga 4p": 4, "Ga 4s": 1, "the rest": 5}, "states_at_the_fermi_level_per_eV_per_atom_of_its_element": {"W 5d": 0.74, "Ga 4s": 0.01, "Ga 4p": 0.064, "Si 3p": 0.058}}, "ground_state": {"method": "r²SCAN", "program": "our DFT code", "energy_above_hull_meV_per_atom": 64, "magnetic_order": "none"}, "notes_on_the_results": {"notes": ["Within 1.5 eV of the Fermi level the density of states, per eV and atom and averaged over about 0.1 eV, is highest (0.94) at −1.45 eV. It stays above half of that from −2.83 to −0.88 eV, which reaches beyond those 1.5 eV. Within 1.5 eV of the Fermi level it is lowest (0.066) at +0.65 eV."]}, "run_times": {"this_property": ["Our DFT code, r²SCAN single point with density of states (6 atoms, 605 k-points, 3,200-point k-mesh for the density of states): 35 s on 4 vCPUs (AMD EPYC)."]}}